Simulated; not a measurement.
{"what": "One Ar atom of 35 eV hits bare Si(100), with buckled dimers (p(2×2)), after adding 13.5 F per nm², along the normal, as an ion from a plasma would", "aimed_at": "a point 0.1 Å from the highest atom, which is F", "series": "Other records change one of the energy, the projectile, the angle, the aim and the surface.", "method": "Born–Oppenheimer dynamics on r²SCAN forces from plane-wave PAW DFT in VASP, at a cutoff of 400 eV, with the PAW files Si_GW, H_GW, F_GW_new and Ar_GW, the Γ point, Gaussian smearing of 0.08 eV and no dipole correction. Our script moved the atoms by velocity Verlet, with a varying time step. The slab was relaxed in r²SCAN, to forces of 0.04 eV/Å, and starts at rest, with no thermal or zero-point motion. The Ar arrives as a neutral atom with 35 eV far from the surface, and stands for an ion that has been neutralised on its way in. The atoms at the slab's back are on weak springs, with friction and a mass of at least 16 daltons, so that they take up the shock as a deep solid would. Atoms over 6.1 Å to the side of the first contact have a weaker friction, which takes up what would have spread sideways, unless the projectile has touched them or they're off their sites. Spin-polarised states are tried as atoms come loose. They're also tried every 70 steps while a bond is broken. If a trial's state is lower, and the atom or group that gains the moment is loose, that gets the difference back as motion, having been pulled back by too high a state. Otherwise the difference is lost. Whatever comes clear of the slab is taken out of the cell, and its energy is corrected for the rest of its way by calculating it and the slab apart. The run ends 60 fs after the last atom had 1 eV or was on its way out, or at a limit of time or steps. It goes on for up to 510 fs after the hardest collision while a halogen, or a projectile heavier than He, is driven in and most of the energy is potential, since it may then rebound. If a bond has changed, an atom other than H is over 2 Å from its place, or the slab has gained or lost an atom, it's then relaxed with its back held, which is a sudden quench.", "surface": "The slab was cut from the bulk crystal, with 7 atomic layers and an H-capped back. The lowest 2 layers and their H are held. The p(2×2) buckling stands in for the real face's closely related c(4×2). The modified layer is the lowest of 15,369 structures that a search on learned potentials tried, of which r²SCAN+rVV10 in our DFT code relaxed and ranked the best. It needn't be the form that a plasma leaves. For this impact it was repeated sideways, to 2 times the area. The cell is Si₁₁₂F₃₂H₃₂, over 236 Å², and 10.9 Å thick. Here only 64 atoms count as its back, and the rest are free. Before the impact, as judged by distance, 32 of the cell's 32 F atoms are already bonded to the host (as 4 SiF, 8 SiF₂ and 4 SiF₃).", "known_errors": "This is one trajectory, and no yield or mean. The first collision changes smoothly with the aim and the energy, but what leaves and what damage stays can change wholly with a shift of a few tenths of an Å, as a real surface's vibrations would bring. The surface is undamaged, where one under a plasma is soon disordered. The electrons stay in their ground state, so an ion's neutralisation energy and any heating of the electrons are left out. Along the part of its path that lies no more than 1 Å outside the slab, Lindhard and Scharff's formula puts the projectile's loss to them at 0.4 eV (1% of its energy), which is only a rough guide for so slow an atom. The usual cells' sizes and frictions were tested with the learned potential NEP89 and a ZBL repulsion, on 780 impacts of Ar at 25 to 75 eV on 13 surfaces, against cells of about 800 to 1,500 atoms, which for the amorphous ones were wider but no deeper. The projectile's fate was the same in 97%, and the energy that it kept differed by a mean 0.4% of the impact's. Where either cell lost an atom off its top, both lost as many in about 70%. The counts of broken bonds differed by 28% of their mean. This sort of impact hasn't been checked against measurements.", "depths": "Depths count down from the host's top, which is the highest atom of its own elements in the slab at rest, outside any loose molecule, and are negative above that. Bonds are judged by distance.", "first_atoms_near_the_line_of_flight_in_r²SCAN": [{"atom": "F", "depth_Å": -0.98, "off_the_line_by_Å": 0.1, "bonded_to": "1 Si", "its_shortest_bond_Å": 1.6, "Bader_charge_e": -0.84}, {"atom": "Si", "depth_Å": 0.19, "off_the_line_by_Å": 1.01, "bonded_to": "3 Si and 1 F", "its_shortest_bond_Å": 1.6, "Bader_charge_e": 0.87}, {"atom": "Si", "depth_Å": 2.35, "off_the_line_by_Å": 1.19, "bonded_to": "4 Si", "its_shortest_bond_Å": 2.33}, {"atom": "Si", "depth_Å": 3.59, "off_the_line_by_Å": 0.86, "bonded_to": "4 Si", "its_shortest_bond_Å": 2.33}], "outcome_in_r²SCAN": "The Ar is reflected, and keeps 1.10 eV (3.1% of its energy). Nothing else leaves within 531 fs. The impact reaches the slab's back, so the slab wasn't relaxed.", "the_trajectory_in_r²SCAN": {"fs": 531, "steps": 243, "the_projectile's_greatest_depth_Å": -0.01, "its_closest_approaches_Å": {"F": 1.43, "Si": 2.35}, "falls_to_a_lower_electronic_state": ["0.45 eV at 228 fs"], "what_came_clear": [{"what": "Ar", "through": "the top", "clear_after_fs": 324, "kinetic_energy_far_away_eV": 1.1, "degrees_from_the_normal": 16, "turned_by_degrees": 164, "cost_of_the_rest_of_its_way_when_taken_out_eV": 0.03}], "greatest_kinetic_energy_of_one_of_the_slab's_atoms_eV": {"Si": {"in_the_trajectory": 18.46, "from_a_head-on_collision_of_two_free_atoms": 33.94}, "F": {"in_the_trajectory": 25.65, "from_a_head-on_collision_of_two_free_atoms": 30.58}}, "where_the_energy_is_at_the_end_eV": {"the_motion_of_all_that_left": 1.1, "the_motion_of_all_that_stayed": 2.59, "potential_energy": 9.71, "taken_up_by_friction": 21.46, "lost_in_changes_of_electronic_state": 0.45, "lost_by_the_total's_error": -0.31}, "some_steps": {"columns": ["fs", "the projectile's depth, Å", "its kinetic energy, eV", "its nearest atom, Å", "the slab's kinetic energy, eV", "the potential energy, eV"], "rows": [[1.0, -4.2, 35.01, "F 3.22", 0.0, -0.01], [6.0, -3.55, 34.85, "F 2.57", 0.0, 0.15], [11.0, -2.9, 32.75, "F 1.94", 0.07, 2.16], [16.6, -2.26, 19.62, "F 1.46", 3.62, 11.78], [17.9, -2.14, 15.26, "F 1.43", 6.5, 13.3], [27.7, -1.63, 2.74, "F 2.26", 27.42, 4.88], [46.5, -1.03, 1.64, "Si 2.38", 27.33, 6.05], [73.6, -0.44, 0.78, "Si 2.47", 20.01, 13.85], [146.6, -0.05, 0.1, "F 2.28", 6.57, 17.92], [227.6, -1.0, 0.67, "F 2.89", 5.07, 15.22], [260.6, -1.63, 0.94, "F 2.75", 5.52, 13.51], [314.6, -2.82, 1.13, "F 3.47", 5.55, 12.26], [356.6, null, null, null, 4.07, 11.4], [524.6, null, null, null, 2.65, 9.72]]}}, "the_hardest_collision": {"about": "The step with the greatest force on the projectile, before anything had left. Its potential energy counts from the slab at rest and the projectile far away, and is a single point in each method on r²SCAN's structures. ", "fs": 17.9, "depth_Å": -2.14, "nearest_atom": "F", "distance_Å": 1.43, "r²SCAN_force_eV_per_Å": 37.2, "the_projectile's_kinetic_energy_eV": 15.26, "potential_energy_eV": {"r²SCAN": 13.3, "r²SCAN+rVV10": 13.19, "PBEsol": 12.64, "RPBE": 13.54}, "the_methods'_spread": "0.90 eV, which is 3% of the impact's energy"}, "starting_structure": {"about": "36 atoms at and beneath the first contact, relaxed in r²SCAN. All places are in Cartesian Å, with x and y from the aim, and z from the host's top. The line of flight crosses x = y = 0 at z = 0.95.", "cell": [[10.872, 10.872, 0.0], [-10.872, 10.872, 0.0], [0.0, 0.0, 24.9]], "r²SCAN_gap_on_these_k-points_eV": 1.62, "atoms": ["F -0.09 -0.03 0.98", "F -3.01 -2.31 0.95", "F 2.88 2.87 0.78", "F 3.15 -0.63 0.70", "F 0.73 4.20 0.59", "F 0.62 -3.53 0.53", "F -4.97 2.04 0.50", "F -1.89 4.01 0.39", "F 3.74 -3.18 0.37", "F -5.09 -1.05 0.35", "F 5.78 -1.05 0.35", "Si 1.49 2.94 0.00", "Si 0.55 0.85 -0.19", "Si -3.69 -1.52 -0.23", "F -2.87 -0.18 -0.53", "Si 2.64 -0.28 -0.78", "F -0.92 -2.01 -0.81", "Si -2.44 4.84 -0.85", "Si 0.21 -3.15 -0.96", "F 4.55 3.63 -1.01", "Si -5.32 2.36 -1.02", "Si 4.38 0.67 -2.12", "Si -0.91 -4.82 -2.14", "Si 1.87 -2.02 -2.16", "Si -3.61 3.38 -2.23", "Si -4.09 -2.52 -2.29", "Si -0.28 1.16 -2.35", "Si 1.41 2.91 -2.37", "Si -2.17 2.04 -3.48", "Si -2.28 -3.44 -3.51", "Si 3.27 -3.35 -3.51", "Si 0.45 4.71 -3.52", "Si 0.55 -0.66 -3.59", "Si 3.17 2.01 -3.61", "Si -0.92 -2.01 -4.83", "Si 1.87 0.65 -5.00"]}, "run_times": ["r²SCAN relaxation in VASP (176 atoms): 3,871 s on 32 vCPUs (AMD EPYC).", "single points of a free atom or molecule in VASP, in several spin states (r²SCAN) (1 atoms): 32 s on 16 vCPUs (AMD EPYC).", "a leg of a r²SCAN trajectory in VASP, 5 runs (177 atoms): 6,226 to 7,429 s each on 32 vCPUs (AMD EPYC, Intel Xeon).", "single points in VASP (r²SCAN, r²SCAN+rVV10, PBEsol, RPBE), 2 runs (176 to 177 atoms): 600 to 769 s each on 32 vCPUs (AMD EPYC).", "single points of a free atom or molecule in VASP, in several spin states (r²SCAN, r²SCAN+rVV10, PBEsol, RPBE) (1 atoms): 54 s on 16 vCPUs (AMD EPYC).", "r²SCAN single point in VASP, with Bader's charges by critic2 (176 atoms): 1,008 s on 32 vCPUs (AMD EPYC)."]}